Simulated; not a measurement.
{"material": "F-43m TaRuSb(110) on Pnma GeS(100)", "family": "junctions of semiconductors and insulators", "design": {"substrate": "GeS", "film": "TaRuSb", "fit": 1}, "method": "One abrupt interface between two stoichiometric slabs in vacuum, at 0 K, with the film strained to the substrate. Indices are on the axes of each space group's standard setting. Each crystal was relaxed beforehand in r²SCAN+rVV10 in VASP. The learned potential PET-MAD ranked its faces and endings, and with D3 chose the arrangement, and but for magnetic metals and some other magnets set the film's thinning and inner displacements and each slab's far face, which DFT holds as they are. r²SCAN+rVV10 in our DFT code (PAW, 480 eV, dipole correction) relaxed up to 6 Å on each side of the interface, and the same atoms of each slab alone, for up to three pairs of endings. The values are those of the pair with the highest work of separation less the cost of its two cuts, which is the potential's less what the bare slabs gain in DFT. Band edges are those of the unstrained bulk crystals in HSE06, plus any spin–orbit shift from r²SCAN in VASP, lined up by the atoms' potentials in each slab's middle, and followed to the interface along any field there.", "check_against_measurements": {"summary": "The valence offsets were compared with published measurements on 103 pairs, whatever face was measured, and the conduction offsets on 40, many of them derived from measured gaps. They were 0.91 and 0.93 eV off (root mean square). Half of the valence offsets were within 0.38 eV, but 19 missed by over 1 eV, and the worst by 3.9 eV. Sorted afterwards, those with a face that is said to be made neutral by a partly filled plane, or with a warning of a field, did no better than predicting no change, and those with a gap of over 6 eV were about 1.2 eV off. The work and the dipole are unchecked. About a fifth of the library was added after this comparison: most of its magnets, ordered alloys and semimetals, every crystal of over 24 atoms, and those with Pr, Nd or a noble gas.", "properties": {"valence offset": {"bar": "missed, with a mean error in a change of 0.92 eV, against a bar of 0.35 and 1.76 for predicting no change", "least_change_taken_as_resolved": "0.95 eV"}, "conduction offset": {"bar": "missed, with a mean error in a change of 0.70 eV, against a bar of 0.35 and 1.42 for predicting no change", "least_change_taken_as_resolved": "0.95 eV"}}}, "known_limit": "Our DFT code often warns that a k-mesh, which is shifted off Γ, lacks the crystal's symmetry. For 107 bulk crystals with that warning, the HSE06 gaps were within 0.1 eV of VASP's. Its effect on the slabs is untested.", "warnings": ["Nothing tests how far the two crystals would react in time, or whether this interface could be grown. Other faces, endings or oxygen contents can give very different values."], "caution": "Some of these results are doubtful; see the notes after them.", "substrate": {"formula": "GeS", "space_group": "Pnma", "lattice_lengths_A": [10.519, 3.602, 4.409], "face": "(100)", "cells_in_the_ending": 1, "outer_planes_before_relaxing": "GeS, GeS at 2.5 Å", "on_the_relaxed_bare_face": "each element's outermost atom lies at a depth of 0.0 Å for Ge and 0.3 Å for S", "hse06_gap_eV": 1.69, "r2scan_rvv10_gap_without_spin_orbit_coupling_eV": 1.3, "spin_orbit_coupling_included": true, "bare_ionisation_energy_eV": 5.16, "bare_electron_affinity_eV": 3.47}, "film": {"formula": "TaRuSb", "space_group": "F-43m", "lattice_lengths_A": [6.141, 6.141, 6.141], "face": "(110)", "cells_in_the_ending": 1, "outer_planes_before_relaxing": "TaRuSb, TaRuSb at 2.2 Å", "on_the_relaxed_bare_face": "each element's outermost atom lies at a depth of 0.0 Å for Sb, 0.4 Å for Ru and 0.4 Å for Ta", "note": "The lattice lengths are the unstrained crystal's, and the bare levels the strained film's.", "hse06_gap_eV": 1.25, "r2scan_rvv10_gap_without_spin_orbit_coupling_eV": 0.86, "spin_orbit_coupling_included": true, "bare_ionisation_energy_eV": 4.8, "bare_electron_affinity_eV": 3.55}, "fit": "3 cells of TaRuSb(110) on 5 of GeS(100), with [1-10] along [001], in 79.4 Å² and 199 atoms; the film is strained by +1.6% and −2.2% in the plane and +0.4% along its normal", "values": {"valence_offset_eV": 0.55, "conduction_offset_eV": 0.11, "work_of_separation_J_per_m2": 1.29, "shortest_distance_across_A": 2.41, "interface_dipole_eV": 0.2, "alignment": "between types I and II, as the two conduction edges are nearly level"}, "standard_errors": {}, "definitions": {"valence_offset_eV": "The film's valence edge less the substrate's.", "conduction_offset_eV": "The film's conduction edge less the substrate's.", "work_of_separation_J_per_m2": "The energy to part the interface into two relaxed slabs, with the film still strained.", "shortest_distance_across_A": "The shortest distance between an atom of the substrate and one of the film.", "interface_dipole_eV": "How far joining raises the film's levels against the substrate's, from where a common vacuum level puts them."}, "search": ["the learned potential PET-MAD, with D3's dispersion, relaxed 32 placings, and has a work of separation of 1.35 J/m² for this one", "GeS ends, before relaxing and in one cell of its face, in GeS, GeS at 2.5 Å", "TaRuSb ends, before relaxing and in one cell of its face, in TaRuSb, TaRuSb at 2.2 Å"], "other_endings": [], "bonding": "shortest distance across 2.41 Å (Ru–Ge, the film's atom first); contacts within 1.17 times their covalent radii and 0.7 Å of both atoms' shortest: Ru–Ge 3.8 per nm² at 2.41–2.68 Å, Ru–S 1.3 per nm² at 2.46 Å, Ta–S 3.8 per nm² at 2.49–2.75 Å, Sb–Ge 1.3 per nm² at 2.67 Å, Ta–Ge 2.5 per nm² at 2.90–3.04 Å", "structure": {"cell_A": [[0.0, 4.409, 0.0], [-18.01, 0.0, 0.0], [0.0, 0.0, 61.44]], "symbols": "Ge S S Ge Ge S S Ge Ge S S Ge Ge S S Ge Ge S S Ge Ge S S Ge Ge S S Ge Ge S S Ge Ge S S Ge Ge S S Ge Ge S S Ge Ge S S Ge Ge S S Ge Ge S S Ge Ge S S Ge Ge S S Ge Ge S S Ge Ge S S Ge Ge S S Ge Ge S S Ge Ge S S Ge Ge S S Ge Ge S S Ge Ge S S Ge Ge S S Ge Ta Ru Sb Ta Ru Sb Ta Ru Sb Ta Ru Sb Ta Ru Sb Ta Ru Sb Ta Ru Sb Ta Ru Sb Ta Ru Sb Ta Ru Sb Ta Ru Sb Ta Ru Sb Ta Ru Sb Ta Ru Sb Ta Ru Sb Ta Ru Sb Ta Ru Sb Ta Ru Sb Ta Ru Sb Ta Ru Sb Ta Ru Sb Ta Ru Sb Ta Ru Sb Ta Ru Sb Ta Ru Sb Ta Ru Sb Ta Ru Sb Ta Ru Sb Ta Ru Sb Ta Ru Sb Ta Ru Sb Ta Ru Sb Ta Ru Sb", "substrate_atoms": 100, "positions_from_the_learned_potential_A": [[-11.71, 2.65, 6.56], [-13.51, 4.25, 6.87], [-11.7, 2.06, 8.9], [-13.5, 0.46, 9.2], [-11.71, 3.83, 11.92], [-13.51, 2.24, 12.22], [-11.71, 0.03, 14.28], [-13.51, 1.63, 14.58], [-11.71, 2.78, 17.18], [-13.51, 4.38, 17.47], [-11.71, 2.17, 19.54], [-13.51, 0.58, 19.84], [-11.71, 3.83, 22.44], [-13.51, 2.24, 22.73], [-11.71, 0.03, 24.8], [-13.51, 1.63, 25.1], [-11.72, 2.78, 27.53], [-13.6, 4.34, 27.9], [-11.95, 2.16, 29.82], [-13.52, 0.44, 30.31], [-8.11, 2.65, 6.56], [-9.9, 4.25, 6.87], [-8.1, 2.06, 8.9], [-9.9, 0.46, 9.2], [-8.1, 3.83, 11.92], [-9.91, 2.24, 12.22], [-8.1, 0.03, 14.28], [-9.91, 1.63, 14.58], [-8.1, 2.78, 17.18], [-9.91, 4.38, 17.47], [-8.1, 2.17, 19.54], [-9.91, 0.58, 19.84], [-8.1, 3.83, 22.44], [-9.91, 2.24, 22.73], [-8.1, 0.03, 24.8], [-9.91, 1.63, 25.1], [-8.1, 2.76, 28.22], [-9.92, 4.31, 28.26], [-8.56, 2.03, 30.51], [-10.36, 0.61, 30.58], [-4.5, 2.65, 6.56], [-6.3, 4.25, 6.87], [-4.5, 2.06, 8.9], [-6.3, 0.46, 9.2], [-4.5, 3.83, 11.92], [-6.3, 2.24, 12.22], [-4.5, 0.03, 14.28], [-6.3, 1.63, 14.58], [-4.5, 2.78, 17.18], [-6.3, 4.38, 17.47], [-4.5, 2.17, 19.54], [-6.3, 0.58, 19.84], [-4.5, 3.83, 22.44], [-6.3, 2.24, 22.73], [-4.5, 0.03, 24.8], [-6.3, 1.63, 25.1], [-4.76, 2.42, 28.53], [-6.37, 4.09, 29.24], [-4.01, 1.62, 30.88], [-7.14, 0.18, 31.51], [-0.9, 2.65, 6.56], [-2.7, 4.25, 6.87], [-0.9, 2.06, 8.9], [-2.7, 0.46, 9.2], [-0.9, 3.83, 11.92], [-2.7, 2.24, 12.22], [-0.9, 0.03, 14.28], [-2.7, 1.63, 14.58], [-0.9, 2.78, 17.18], [-2.7, 4.38, 17.47], [-0.9, 2.17, 19.54], [-2.7, 0.58, 19.84], [-0.9, 3.83, 22.44], [-2.7, 2.24, 22.73], [-0.9, 0.03, 24.8], [-2.7, 1.63, 25.1], [-0.96, 2.53, 27.72], [-2.86, 3.96, 28.38], [-0.82, 1.8, 30.0], [-2.35, 0.03, 30.65], [-15.31, 2.65, 6.56], [-17.11, 4.25, 6.87], [-15.31, 2.06, 8.9], [-17.11, 0.46, 9.2], [-15.31, 3.83, 11.92], [-17.11, 2.24, 12.22], [-15.31, 0.03, 14.28], [-17.11, 1.63, 14.58], [-15.31, 2.78, 17.18], [-17.11, 4.38, 17.47], [-15.31, 2.17, 19.54], [-17.11, 0.58, 19.84], [-15.31, 3.83, 22.44], [-17.11, 2.24, 22.73], [-15.31, 0.03, 24.8], [-17.11, 1.63, 25.1], [-15.33, 2.72, 27.68], [-17.13, 4.16, 28.2], [-15.22, 2.17, 30.26], [-16.91, 0.56, 30.57], [-15.44, 2.75, 54.56], [-10.9, 0.54, 54.57], [-12.52, 2.74, 54.88], [-12.41, 0.54, 52.59], [-13.97, 2.75, 52.52], [-15.39, 0.54, 52.47], [-15.43, 2.74, 50.33], [-10.92, 0.54, 50.34], [-12.41, 2.74, 50.37], [-12.42, 0.54, 48.19], [-13.93, 2.74, 48.18], [-15.41, 0.54, 48.18], [-15.43, 2.75, 46.01], [-10.92, 0.54, 46.0], [-12.41, 2.74, 46.0], [-12.42, 0.54, 43.83], [-13.93, 2.74, 43.82], [-15.41, 0.54, 43.82], [-15.43, 2.75, 41.65], [-10.92, 0.54, 41.65], [-12.41, 2.74, 41.64], [-12.42, 0.54, 39.47], [-13.93, 2.74, 39.47], [-15.41, 0.54, 39.46], [-15.42, 2.72, 37.28], [-10.93, 0.54, 37.29], [-12.42, 2.74, 37.28], [-12.39, 0.49, 35.1], [-13.93, 2.69, 35.12], [-15.38, 0.49, 35.1], [-15.39, 2.63, 32.85], [-10.78, 0.43, 32.95], [-12.39, 2.66, 32.97], [-9.43, 2.75, 54.56], [-4.89, 0.54, 54.57], [-6.52, 2.74, 54.88], [-6.4, 0.54, 52.59], [-7.96, 2.75, 52.52], [-9.39, 0.54, 52.47], [-9.43, 2.74, 50.33], [-4.92, 0.54, 50.34], [-6.41, 2.74, 50.37], [-6.42, 0.54, 48.19], [-7.92, 2.74, 48.18], [-9.41, 0.54, 48.18], [-9.42, 2.75, 46.01], [-4.92, 0.54, 46.0], [-6.41, 2.74, 46.0], [-6.42, 0.54, 43.83], [-7.92, 2.74, 43.82], [-9.41, 0.54, 43.82], [-9.42, 2.75, 41.65], [-4.92, 0.54, 41.65], [-6.41, 2.74, 41.64], [-6.42, 0.54, 39.47], [-7.92, 2.74, 39.47], [-9.41, 0.54, 39.46], [-9.44, 2.76, 37.31], [-4.92, 0.55, 37.28], [-6.39, 2.76, 37.34], [-6.41, 0.56, 35.22], [-7.92, 2.8, 35.21], [-9.4, 0.6, 35.12], [-9.23, 2.87, 32.84], [-4.89, 0.57, 32.88], [-6.27, 2.73, 33.25], [-3.43, 2.75, 54.56], [-16.9, 0.54, 54.57], [-0.51, 2.74, 54.88], [-0.4, 0.54, 52.59], [-1.96, 2.75, 52.52], [-3.39, 0.54, 52.47], [-3.43, 2.74, 50.33], [-16.92, 0.54, 50.34], [-0.41, 2.74, 50.37], [-0.42, 0.54, 48.19], [-1.92, 2.74, 48.18], [-3.41, 0.54, 48.18], [-3.42, 2.75, 46.01], [-16.93, 0.54, 46.0], [-0.41, 2.74, 46.0], [-0.42, 0.54, 43.83], [-1.92, 2.74, 43.82], [-3.41, 0.54, 43.82], [-3.42, 2.75, 41.65], [-16.93, 0.54, 41.65], [-0.41, 2.74, 41.64], [-0.42, 0.54, 39.47], [-1.92, 2.74, 39.47], [-3.41, 0.54, 39.46], [-3.41, 2.77, 37.3], [-16.92, 0.52, 37.29], [-0.4, 2.72, 37.3], [-0.4, 0.49, 35.15], [-1.95, 2.78, 35.17], [-3.4, 0.59, 35.08], [-3.31, 2.94, 32.87], [-16.84, 0.36, 32.96], [-0.42, 2.61, 33.03]], "relaxed_positions_A": [[-11.71, 2.65, 6.56], [-13.51, 4.25, 6.87], [-11.7, 2.06, 8.9], [-13.5, 0.46, 9.2], [-11.71, 3.83, 11.92], [-13.51, 2.24, 12.22], [-11.71, 0.03, 14.28], [-13.51, 1.63, 14.58], [-11.71, 2.78, 17.18], [-13.51, 4.38, 17.47], [-11.71, 2.17, 19.54], [-13.51, 0.58, 19.84], [-11.71, 3.83, 22.44], [-13.51, 2.24, 22.73], [-11.71, 0.03, 24.8], [-13.51, 1.63, 25.1], [-11.74, 2.86, 27.47], [-13.6, 4.39, 27.85], [-11.98, 2.24, 29.75], [-13.52, 0.51, 30.31], [-8.11, 2.65, 6.56], [-9.9, 4.25, 6.87], [-8.1, 2.06, 8.9], [-9.9, 0.46, 9.2], [-8.1, 3.83, 11.92], [-9.91, 2.24, 12.22], [-8.1, 0.03, 14.28], [-9.91, 1.63, 14.58], [-8.1, 2.78, 17.18], [-9.91, 4.38, 17.47], [-8.1, 2.17, 19.54], [-9.91, 0.58, 19.84], [-8.1, 3.83, 22.44], [-9.91, 2.24, 22.73], [-8.1, 0.03, 24.8], [-9.91, 1.63, 25.1], [-8.15, 2.87, 28.14], [-9.99, 4.42, 28.17], [-8.61, 2.15, 30.37], [-10.36, 0.73, 30.5], [-4.5, 2.65, 6.56], [-6.3, 4.25, 6.87], [-4.5, 2.06, 8.9], [-6.3, 0.46, 9.2], [-4.5, 3.83, 11.92], [-6.3, 2.24, 12.22], [-4.5, 0.03, 14.28], [-6.3, 1.63, 14.58], [-4.5, 2.78, 17.18], [-6.3, 4.38, 17.47], [-4.5, 2.17, 19.54], [-6.3, 0.58, 19.84], [-4.5, 3.83, 22.44], [-6.3, 2.24, 22.73], [-4.5, 0.03, 24.8], [-6.3, 1.63, 25.1], [-4.72, 2.48, 28.45], [-6.35, 4.14, 29.11], [-4.02, 1.69, 30.81], [-7.1, 0.17, 31.48], [-0.9, 2.65, 6.56], [-2.7, 4.25, 6.87], [-0.9, 2.06, 8.9], [-2.7, 0.46, 9.2], [-0.9, 3.83, 11.92], [-2.7, 2.24, 12.22], [-0.9, 0.03, 14.28], [-2.7, 1.63, 14.58], [-0.9, 2.78, 17.18], [-2.7, 4.38, 17.47], [-0.9, 2.17, 19.54], [-2.7, 0.58, 19.84], [-0.9, 3.83, 22.44], [-2.7, 2.24, 22.73], [-0.9, 0.03, 24.8], [-2.7, 1.63, 25.1], [-0.92, 2.59, 27.67], [-2.83, 4.01, 28.3], [-0.81, 1.86, 29.94], [-2.4, 0.11, 30.62], [-15.31, 2.65, 6.56], [-17.11, 4.25, 6.87], [-15.31, 2.06, 8.9], [-17.11, 0.46, 9.2], [-15.31, 3.83, 11.92], [-17.11, 2.24, 12.22], [-15.31, 0.03, 14.28], [-17.11, 1.63, 14.58], [-15.31, 2.78, 17.18], [-17.11, 4.38, 17.47], [-15.31, 2.17, 19.54], [-17.11, 0.58, 19.84], [-15.31, 3.83, 22.44], [-17.11, 2.24, 22.73], [-15.31, 0.03, 24.8], [-17.11, 1.63, 25.1], [-15.31, 2.77, 27.65], [-17.13, 4.21, 28.16], [-15.25, 2.18, 30.12], [-16.95, 0.6, 30.52], [-15.4, 2.72, 54.54], [-10.86, 0.52, 54.55], [-12.48, 2.72, 54.86], [-12.37, 0.52, 52.56], [-13.93, 2.72, 52.49], [-15.36, 0.52, 52.44], [-15.4, 2.72, 50.31], [-10.89, 0.52, 50.32], [-12.38, 2.72, 50.34], [-12.39, 0.52, 48.16], [-13.89, 2.72, 48.16], [-15.38, 0.52, 48.16], [-15.39, 2.72, 45.98], [-10.89, 0.52, 45.98], [-12.38, 2.72, 45.98], [-12.39, 0.52, 43.8], [-13.89, 2.72, 43.8], [-15.38, 0.52, 43.8], [-15.39, 2.72, 41.62], [-10.89, 0.52, 41.62], [-12.38, 2.72, 41.62], [-12.39, 0.52, 39.44], [-13.89, 2.72, 39.44], [-15.38, 0.52, 39.44], [-15.38, 2.7, 37.24], [-10.89, 0.52, 37.25], [-12.39, 2.72, 37.24], [-12.36, 0.48, 35.02], [-13.9, 2.67, 35.07], [-15.36, 0.46, 35.07], [-15.35, 2.61, 32.83], [-10.73, 0.42, 32.88], [-12.4, 2.66, 32.88], [-9.4, 2.72, 54.54], [-4.86, 0.52, 54.55], [-6.48, 2.72, 54.86], [-6.37, 0.52, 52.56], [-7.93, 2.72, 52.49], [-9.36, 0.52, 52.44], [-9.4, 2.72, 50.31], [-4.88, 0.52, 50.32], [-6.38, 2.72, 50.34], [-6.39, 0.52, 48.16], [-7.89, 2.72, 48.16], [-9.38, 0.52, 48.16], [-9.39, 2.72, 45.98], [-4.89, 0.52, 45.98], [-6.37, 2.72, 45.98], [-6.39, 0.52, 43.8], [-7.89, 2.72, 43.8], [-9.38, 0.52, 43.8], [-9.39, 2.72, 41.62], [-4.89, 0.52, 41.62], [-6.37, 2.72, 41.62], [-6.39, 0.52, 39.44], [-7.89, 2.72, 39.44], [-9.38, 0.52, 39.44], [-9.41, 2.73, 37.26], [-4.89, 0.53, 37.25], [-6.37, 2.74, 37.3], [-6.38, 0.54, 35.14], [-7.89, 2.77, 35.14], [-9.37, 0.56, 35.08], [-9.21, 2.82, 32.79], [-4.82, 0.54, 32.83], [-6.23, 2.7, 33.16], [-3.4, 2.72, 54.54], [-16.87, 0.52, 54.55], [-0.48, 2.72, 54.86], [-0.37, 0.52, 52.56], [-1.93, 2.72, 52.49], [-3.35, 0.52, 52.44], [-3.39, 2.72, 50.31], [-16.89, 0.52, 50.32], [-0.37, 2.72, 50.34], [-0.38, 0.52, 48.16], [-1.88, 2.72, 48.16], [-3.37, 0.52, 48.16], [-3.38, 2.72, 45.98], [-16.89, 0.52, 45.98], [-0.37, 2.72, 45.98], [-0.38, 0.52, 43.8], [-1.88, 2.72, 43.8], [-3.37, 0.52, 43.8], [-3.38, 2.72, 41.62], [-16.89, 0.52, 41.62], [-0.37, 2.72, 41.62], [-0.38, 0.52, 39.44], [-1.88, 2.72, 39.44], [-3.37, 0.52, 39.44], [-3.38, 2.74, 37.27], [-16.88, 0.5, 37.25], [-0.36, 2.7, 37.27], [-0.36, 0.48, 35.08], [-1.91, 2.75, 35.13], [-3.37, 0.56, 35.07], [-3.24, 2.88, 32.86], [-16.82, 0.33, 32.91], [-0.41, 2.58, 32.95]], "largest_force_eV_per_A": 0.064}, "notes_on_the_results": {"warnings": ["Alone, the slab of TaRuSb has states deep in its gap, as a face that isn't fully reconstructed does. Its bare levels, the dipole and the work may therefore be far from a real surface's, and so may the line-up where the crystals hardly bond.", "The joined cell has rearranged, moving an atom of Ge in GeS by 1.4 Å, and another search could end elsewhere."]}, "run_times": ["structure search with the learned potential PET-MAD and D3 (199 atoms): 347 s on 16 vCPUs (AMD EPYC).", "r²SCAN+rVV10 potentials and edges of a bulk crystal in our DFT code, 2 runs (3 to 8 atoms): 5 to 6 s each on 16 vCPUs (AMD EPYC, Intel Xeon).", "HSE06 band edges of a bulk crystal in our DFT code, 2 runs (3 to 8 atoms): 6 to 8 s each on 16 vCPUs (AMD EPYC).", "r²SCAN+rVV10 relaxation of a slab in our DFT code, 3 runs (99 to 199 atoms): 98 to 4,160 s each on 16 vCPUs (AMD EPYC).", "r²SCAN+rVV10 single point of a slab in our DFT code (199 atoms): 275 s on 60 vCPUs (AMD EPYC).", "r²SCAN+rVV10 single point of a slab in our DFT code, 2 runs (99 to 100 atoms): 58 to 67 s each on 16 vCPUs (AMD EPYC)."]}